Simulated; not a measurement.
{"film": "amorphous In–Zn oxide (In:Zn = 1:2)", "defect": "an oxygen vacancy", "series": "Oxygen vacancies in amorphous In–Zn oxide (In:Zn = 1:2), from site to site", "method": "Plane-wave PAW DFT in our DFT code, at the one k-point (¼, ¼, ¼) and at the film's own fixed lattice. r²SCAN found the structures, with the middle of a smooth cutoff at 330 eV in the searches and then at 540 eV. HSE06, DD-PBE0 and HISS are single points at those structures, at 510 eV. DD-PBE0 has 1/ε∞ = 0.249 of exact exchange, by the film's calculated ε∞, and HISS is a double range-separated hybrid. An even number of electrons was relaxed without spin, and then tested for a lower magnetic state in r²SCAN, but in the hybrids only at saddles with a narrow gap. \"HSE06, relaxed\" is no single point, but has each structure converged again in HSE06. At each charge DFT relaxed starting structures about the site, and for a full shell that stayed there a learned potential proposed more. The lowest form at the site was taken, which needn't be the lowest in the cell. Where hops were searched, it then settled, step by step, into any lower minimum that it reaches with its electrons kept, either over less than 0.2 eV or, if that minimum is no hop away, by a way no higher than its lowest hop. Values are for the settled form unless they say otherwise. A vacancy lies at that O site of the perfect film which is left over when all O are matched to those by the least movement, so it can move while trapped electrons stay on some of the same metals. An ionised one often settles at another site, and its main level then includes that move. Annealing, which wasn't done, would let an ionised one find lower sites and the glass close up further about it, and so raise its levels. A hop moves an O or H by over 1.5 Å to another site, or changes what an H is bonded to. It keeps any trapped electrons at every minimum and saddle on its way, and in r²SCAN has a barrier back of at least 0.15 eV. Its barrier is r²SCAN's highest saddle over the start, with no zero-point energy or correction for images. Where it has several, those within 0.1 eV of that one were tested too, and some lower ones, as where its prefactor is large. Its rate adds the waiting time over any of them that lengthens the wait by a quarter or more in some method. An untested one may still be the slowest. A rate is along that one way, and counts no time in any minimum but the start. A hop's end may fall further. A single hop may be undone, so these aren't the activation energies of diffusion. Climbing-image nudged elastic bands (NEBs) ran towards the likeliest neighbouring minima. A saddle was sought at each hump, and any that converged was relaxed down both sides, until saddles, or NEBs with no hump, joined the two ends, or a few rounds had run. The lowest hops found are given, with each sort of end in turn. Rates are from harmonic transition-state theory with quantum modes and no thermal expansion, times Skodje and Truhlar's tunnelling factor for a parabolic barrier. A prefactor is one saddle's rate divided by exp(−barrier/kT), so it includes the zero-point energy, which the barrier leaves out. Every method's rate has r²SCAN's prefactor, in which any other mode within 15 cm⁻¹ of zero counts as 15. The modes are the whole cell's, at the lower cutoff. Structures and charges are r²SCAN's. In, Ga and Zn count as bonded to O within 2.65, 2.35 and 2.5 Å, and to H within 2.45, 2.2 and 2.25. A bond to O is broken or made if it passes that by 0.15 Å on both sides. Coordinates are in Å from the O, the vacant site, the H or the middle of two H.", "film's_making": "The film is modelled by 7 cubic, periodic and stoichiometric cells of 156 atoms, with no surface and no hydrogen of their own. A learned potential cooled each from a melt, at 10 K/ps from 1,900 to 700 K, at no pressure. 1 more of this film's cells was dropped for beginning to crystallise. r²SCAN relaxed the cells to zero pressure, though a cube keeps a shear stress of about 1 GPa, and aged them: it put a vacancy (neutral, and +2) or a proton at each O, or a hydride beside each metal atom, relaxed, undid that and relaxed again, and kept any form that was over 0.04 eV lower with no O–O or metal–metal bond. A wider search can still find lower ones. A sputtered or ALD film isn't made so, and its structure may differ.", "known_errors": "At 34 sites r²SCAN's search was repeated with twice the effort and another seed. Of their 50 lowest barriers, 37 stayed within 0.05 eV. The rest moved by a median of 24%, and three several-fold, mostly as the defect began in another form. At the full cutoff and with opposite finite differences, 12 hops' r²SCAN prefactors moved by 0.08 of a decade (root mean square; 20%), but the harmonic approximation itself wasn't tested. Converged again in cells eight times as large, in r²SCAN at the lower cutoff, 61 barriers moved by 0.10 eV (root mean square; 12% of their mean), and most where the defect rearranges the film widely. Nine more had saddles whose filled level lay over r²SCAN's conduction edge or within 0.3 eV of it, and at least four of those ionised. Even with their electrons kept at the defect, the nine fell by 25% on average (17% in HSE06 at those structures), and two by over 75%. At the same structures, 31 r²SCAN barriers differed in VASP by 0.05 eV (root mean square; 6%). Against the RPA at the same structures, 36 barriers of defects with H were on average 12% lower in r²SCAN, and 7 to 8% in HSE06 and DD-PBE0, while HISS's scattered by 12%. For 24 of bare vacancies, the root mean square difference was 5% in HSE06 and DD-PBE0, 10% in r²SCAN and 14% in HISS. ", "lab_check": "We found no measured barrier or rate that is known to be this defect's, so these values are unchecked. Models of films' anneals and transistors' drift that were built on like calculations have missed their tests against measurements.", "cell": {"atoms": "In24 Zn48 O84", "side_Å": 12.53, "film's_density_g/cm³": 6.17}, "site": "cell 2, site 94 (InZn3), an O that was chosen at random, apart from its cell's others", "charges": [{"charge": "+2", "start": {"vacant_O_site_in_the_perfect_film": {"its_metals_(and_how_many_O_each_has)": "Zn at 1.89 Å (4 O), Zn at 2.01 Å (4 O), In at 2.12 Å (6 O), Zn at 2.17 Å (4 O)", "Bader_charge_e": -1.28, "electron's_potential_energy_over_the_mean_at_O_eV": -0.0}}, "search": "12 relaxations at neighbouring places, 28 NEBs and 24 saddles", "hops": [{"hop": "the vacancy moves", "saddles_on_the_way": 1, "film's_change": {"furthest_move": "O by 1.55 Å", "move_over_0.5_Å": "5 O and 3 Zn", "bonds_broken": "1 In–O and 5 Zn–O", "bonds_made": "2 In–O and 4 Zn–O"}, "saddle": {"its_unstable_mode_moves_most": "O", "moving_O's_metals": "Zn at 1.92 Å (4 O), Zn at 2.00 Å (4 O), Zn at 2.08 Å (4 O), Zn at 2.44 Å (5 O)", "atoms_within_3.5_Å_of_the_moving_O_xyz": "O 0.00 0.00 0.00; Zn -1.91 0.19 -0.02; Zn 1.88 0.44 0.53; Zn 0.01 -1.94 -0.76; Zn 0.48 0.75 -2.27; O 2.26 0.83 -1.32; O 0.31 -1.17 -2.55; In -0.13 2.86 0.45; O 1.50 2.04 1.68; O -2.15 2.08 0.69; O -2.51 -0.71 1.69; In -0.83 -0.83 2.99; O -1.96 -2.51 -0.74; O -0.56 -2.67 2.02; O 1.67 -3.00 -0.31", "imaginary_wavenumber_cm⁻¹": 90}, "end": {"metals_about_the_emptied_site": "InZn3"}, "end_over_the_start_eV": {"r²SCAN": -0.03, "HSE06": 0.11, "DD-PBE0": 0.1, "HISS": 0.22}, "barrier_eV": {"r²SCAN": 0.37, "HSE06": 0.44, "DD-PBE0": 0.45, "HISS": 0.54, "HSE06, relaxed": 0.43}, "barrier's_range_across_methods": {"eV": 0.17, "percent_of_their_mean": 38}, "zero-point_change_eV": -0.04, "rates": {"100 °C": {"prefactor_THz": 39.0, "log10_of_the_rate_per_second": {"r²SCAN": 8.7, "HSE06": 7.6, "DD-PBE0": 7.6, "HISS": 6.3, "HSE06, relaxed": 7.7}, "range_in_decades": 2.3}, "250 °C": {"prefactor_THz": 35.0, "log10_of_the_rate_per_second": {"r²SCAN": 10.0, "HSE06": 9.3, "DD-PBE0": 9.2, "HISS": 8.4, "HSE06, relaxed": 9.4}, "range_in_decades": 1.6}, "400 °C": {"prefactor_THz": 33.0, "log10_of_the_rate_per_second": {"r²SCAN": 10.8, "HSE06": 10.2, "DD-PBE0": 10.2, "HISS": 9.5, "HSE06, relaxed": 10.3}, "range_in_decades": 1.3}}, "notes": ["At the end, relaxing in HSE06 led to another structure, with a move of 0.8 Å, so that has no value."]}, {"hop": "the vacancy moves", "saddles_on_the_way": 3, "film's_change": {"furthest_move": "O by 2.77 Å", "move_over_0.5_Å": "5 O and 2 Zn", "bonds_broken": "1 In–O and 4 Zn–O", "bonds_made": "3 In–O and 1 Zn–O"}, "saddle": {"its_unstable_mode_moves_most": "O", "moving_O's_metals": "Zn at 1.85 Å (4 O), Zn at 1.89 Å (3 O), Zn at 2.03 Å (5 O)", "atoms_within_3.5_Å_of_the_moving_O_xyz": "O 0.00 0.00 0.00; Zn -0.82 1.10 -1.24; Zn -0.29 -1.80 -0.49; Zn 1.64 -0.35 1.15; O 0.70 -2.24 1.12; O -1.20 2.81 -0.16; O 2.34 1.62 1.20; Zn -1.61 2.15 1.58; O -0.06 1.09 -3.02; Zn 2.54 1.93 -0.69; O -1.92 -1.48 2.46", "imaginary_wavenumber_cm⁻¹": 58}, "end": {"metals_about_the_emptied_site": "Zn4"}, "end_over_the_start_eV": {"r²SCAN": -0.6, "HSE06": -0.64, "DD-PBE0": -0.64, "HISS": -0.82}, "barrier_eV": {"r²SCAN": 0.43, "HSE06": 0.5, "DD-PBE0": 0.49, "HISS": 0.41, "HSE06, relaxed": 0.5}, "barrier's_range_across_methods": {"eV": 0.09, "percent_of_their_mean": 19}, "zero-point_change_eV": 0.04, "rates": {"100 °C": {"prefactor_THz": 0.29, "log10_of_the_rate_per_second": {"r²SCAN": 5.6, "HSE06": 4.8, "DD-PBE0": 4.8, "HISS": 6.0, "HSE06, relaxed": 4.8}, "range_in_decades": 1.2}, "250 °C": {"prefactor_THz": 0.37, "log10_of_the_rate_per_second": {"r²SCAN": 7.4, "HSE06": 6.8, "DD-PBE0": 6.8, "HISS": 7.7, "HSE06, relaxed": 6.8}, "range_in_decades": 0.9}, "400 °C": {"prefactor_THz": 0.41, "log10_of_the_rate_per_second": {"r²SCAN": 8.4, "HSE06": 7.9, "DD-PBE0": 7.9, "HISS": 8.6, "HSE06, relaxed": 7.9}, "range_in_decades": 0.7}}, "notes": ["At the end, relaxing in HSE06 led to another structure, with a move of 0.6 Å, so that has no value."]}, {"hop": "the vacancy moves", "saddles_on_the_way": 4, "film's_change": {"furthest_move": "O by 2.42 Å", "move_over_0.5_Å": "11 O, 11 Zn and 2 In", "bonds_broken": "3 In–O and 13 Zn–O", "bonds_made": "5 In–O and 11 Zn–O"}, "saddle": {"its_unstable_mode_moves_most": "O", "moving_O's_metals": "Zn at 1.88 Å (3 O), Zn at 1.90 Å (4 O), Zn at 2.02 Å (4 O), Zn at 2.49 Å (5 O)", "atoms_within_3.5_Å_of_the_moving_O_xyz": "O 0.00 0.00 0.00; Zn -1.61 0.15 -0.96; Zn 1.65 0.09 0.94; Zn -0.07 -1.98 0.42; Zn 0.33 2.47 0.15; O -1.95 -0.63 1.97; O 1.90 -2.10 0.68; O 2.45 1.68 0.06; O -1.21 0.87 -2.71; O -1.61 2.86 -0.37; O -3.37 -0.56 -0.74", "imaginary_wavenumber_cm⁻¹": 70}, "end": {"metals_about_the_emptied_site": "Zn4"}, "end_over_the_start_eV": {"r²SCAN": 0.01, "HSE06": -0.06, "DD-PBE0": -0.07, "HISS": -0.36, "HSE06, relaxed": -0.05}, "barrier_eV": {"r²SCAN": 0.46, "HSE06": 0.36, "DD-PBE0": 0.36, "HISS": 0.0, "HSE06, relaxed": 0.36}, "barrier's_range_across_methods": {"eV": 0.46, "percent_of_their_mean": 149}, "zero-point_change_eV": 0.13, "other_saddles_that_slow_it": [{"over_r²SCAN's_highest_eV": {"r²SCAN": -0.04, "HSE06": -0.02, "DD-PBE0": -0.02, "HISS": 0.06}, "imaginary_wavenumber_cm⁻¹": 49, "zero-point_change_eV": 0.11, "prefactor_THz": {"100 °C": 0.21, "250 °C": 0.35, "400 °C": 0.44}}, {"over_r²SCAN's_highest_eV": {"r²SCAN": -0.25, "HSE06": -0.13, "DD-PBE0": -0.13, "HISS": 0.18}, "imaginary_wavenumber_cm⁻¹": 54, "zero-point_change_eV": 0.02, "prefactor_THz": {"100 °C": 0.94, "250 °C": 1.0, "400 °C": 1.1}}, {"over_r²SCAN's_highest_eV": {"r²SCAN": -0.37, "HSE06": -0.21, "DD-PBE0": -0.21, "HISS": 0.17}, "imaginary_wavenumber_cm⁻¹": 78, "zero-point_change_eV": -0.02, "prefactor_THz": {"100 °C": 22.0, "250 °C": 21.0, "400 °C": 21.0}}], "rates": {"100 °C": {"prefactor_THz": 0.068, "log10_of_the_rate_per_second": {"r²SCAN": 4.5, "HSE06": 5.9, "DD-PBE0": 6.0, "HISS": 9.4, "HSE06, relaxed": 5.9}, "range_in_decades": 4.9}, "250 °C": {"prefactor_THz": 0.13, "log10_of_the_rate_per_second": {"r²SCAN": 6.6, "HSE06": 7.6, "DD-PBE0": 7.6, "HISS": 10.1, "HSE06, relaxed": 7.5}, "range_in_decades": 3.5}, "400 °C": {"prefactor_THz": 0.17, "log10_of_the_rate_per_second": {"r²SCAN": 7.7, "HSE06": 8.4, "DD-PBE0": 8.5, "HISS": 10.4, "HSE06, relaxed": 8.4}, "range_in_decades": 2.8}}, "notes": ["Its rates count the other saddles given too, while the barrier and the prefactor beside them are those of r²SCAN's highest alone. A height over it is from single points at both saddles, as the search left them, with spin tested only at a narrow gap. Relaxed HSE06 takes HSE06's."]}]}, {"charge": "0", "start": {"vacant_O_site_in_the_perfect_film": {"its_metals_(and_how_many_O_each_has)": "Zn at 1.89 Å (4 O), Zn at 2.01 Å (4 O), In at 2.12 Å (6 O), Zn at 2.17 Å (4 O)", "Bader_charge_e": -1.28, "electron's_potential_energy_over_the_mean_at_O_eV": -0.0}, "trapped_electrons": {"in_a_bond_whose_level_is_mixed_with_r²SCAN's_highest_valence_state,_or_lies_under_it": "In with 3 O (and gains 0.76 e), Zn with 3 O (and gains 0.34 e)", "closest_of_those_metals": "In–Zn at 2.63 Å, against 3.60 in the perfect film"}}, "search": "13 relaxations at neighbouring places, 13 NEBs and 14 saddles", "ionising": "It can give electrons to the conduction band. In r²SCAN the lowest such way found has its top 0.87 eV over the start. That is only an upper bound, and has no rate, since the band lies well over its true edge at this k-point. That way is lower than any hop that was found at this charge, so in r²SCAN it would probably ionise first.", "hops": [{"hop": "the vacancy moves", "saddles_on_the_way": 1, "film's_change": {"furthest_move": "O by 3.92 Å", "move_over_0.5_Å": "2 O, 1 In and 1 Zn", "bonds_broken": "2 In–O and 3 Zn–O", "bonds_made": "3 In–O and 4 Zn–O"}, "saddle": {"its_unstable_mode_moves_most": "O", "moving_O's_metals": "Zn at 2.00 Å (4 O), Zn at 2.00 Å (4 O), Zn at 2.21 Å (4 O), Zn at 2.24 Å (4 O), In at 2.56 Å (4 O)", "atoms_within_3.5_Å_of_the_moving_O_xyz": "O 0.00 0.00 0.00; Zn -0.82 0.72 -1.67; Zn 1.64 -0.80 0.82; Zn 0.33 -1.75 -1.31; Zn -1.36 1.46 1.03; In -2.26 -1.19 0.00; O 0.72 -2.55 0.51; O -1.04 2.48 -0.63; O 1.60 -0.62 -2.30; O -0.30 1.77 2.58; Zn 2.63 1.12 -1.67; O 1.50 -0.85 2.86; O -1.91 -2.02 1.93", "imaginary_wavenumber_cm⁻¹": 146}, "end": {"trapped_electrons": {"of_the_highest_filled_level": "Zn with 3 O has 19% (and gains 0.53 e), Zn with 4 O has 12% (and gains 0.27 e), In with 5 O has 7% (and gains 0.24 e)", "closest_of_those_metals": "Zn–Zn at 2.76 Å, against 3.00 in the perfect film"}, "metals_about_the_emptied_site": "In2Zn2"}, "end_over_the_start_eV": {"r²SCAN": 0.78, "HSE06": 0.85, "DD-PBE0": 0.88, "HISS": 0.95}, "barrier_eV": {"r²SCAN": 2.07, "HSE06": 2.27, "DD-PBE0": 2.32, "HISS": 2.67, "HSE06, relaxed": 2.28}, "barrier's_range_across_methods": {"eV": 0.6, "percent_of_their_mean": 26}, "zero-point_change_eV": -0.03, "rates": {"100 °C": {"prefactor_THz": 140.0, "log10_of_the_rate_per_second": {"DD-PBE0": -17.2, "HISS": -22.0}, "range_in_decades": 4.8}, "250 °C": {"prefactor_THz": 130.0, "log10_of_the_rate_per_second": {"DD-PBE0": -8.3, "HISS": -11.6}, "range_in_decades": 3.4}, "400 °C": {"prefactor_THz": 130.0, "log10_of_the_rate_per_second": {"DD-PBE0": -3.3, "HISS": -5.9}, "range_in_decades": 2.6}}, "notes": ["At the saddle, in r²SCAN, HSE06 and relaxed HSE06, the highest filled level lies over the conduction edge or within 0.3 eV of it, so in a larger cell the band may take its electrons.", "At the end, in r²SCAN, the highest filled level lies over the conduction edge or within 0.3 eV of it, so in a larger cell the band may take its electrons.", "At the end, relaxing in HSE06 led to another structure, with a move of 0.7 Å, so that has no value."]}]}], "note_on_the_runs": "A run of rough relaxations has up to four, with the time of all and the steps of the longest.", "run_times": ["rough r²SCAN relaxations of a search, in our DFT code, 7 runs (155 atoms): 42 to 686 s each on 4 vCPUs (AMD EPYC, Intel Xeon).", "rough r²SCAN bands, with their saddles and descents, in our DFT code, 41 runs (155 atoms): 79 to 2,604 s each on 8 vCPUs (AMD EPYC, Intel Xeon).", "r²SCAN saddle search and single point, in our DFT code, 5 runs (155 atoms): 481 to 590 s each on 8 vCPUs (Intel Xeon).", "single points in HSE06, DD-PBE0, HISS, with the search for lower states, in our DFT code, 8 runs (155 atoms): 580 to 2,113 s each on 16 vCPUs (AMD EPYC, Intel Xeon).", "HSE06 saddle search and single point, in our DFT code, 4 runs (155 atoms): 602 to 1,861 s each on 16 vCPUs (AMD EPYC, Intel Xeon).", "r²SCAN relaxation and single point, in our DFT code, 4 runs (155 atoms): 162 to 280 s each on 8 vCPUs (AMD EPYC, Intel Xeon).", "HSE06 relaxation and single point, in our DFT code, 4 runs (155 atoms): 390 to 591 s each on 16 vCPUs (AMD EPYC, Intel Xeon).", "the whole cell's rough r²SCAN force constants, by finite differences, in our DFT code, 9 runs (155 atoms): 144 to 173 s each on one H100.", "single points in r²SCAN, HSE06, DD-PBE0, HISS, with the search for lower states, in our DFT code, 4 runs (155 atoms): 36 to 71 s each on one H100."]}